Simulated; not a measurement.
{"property": "segregation of a dopant, solute or vacancy to a planar fault", "host": "GaN", "host_structure": "wurtzite", "fault": "inversion domain boundary of the type IDB* on (1 0 -1 0)", "guest": "Al on a site of Ga, neutral", "series": ["Guests on sites of Ga at the inversion domain boundary of the type IDB* on (1 0 -1 0) in wurtzite GaN"], "definition": "A segregation energy is that of the cell with the guest at a site, less that with it at the reference, 7.4 Å from the fault's middle. A negative one means that the fault binds the guest. The two elements change places across the boundary, and one side is shifted by c/2, so that as built no like atoms bond. The record is for this charge alone, which needn't be the stable one.", "method": "r²SCAN, with plane waves and PAW, in a fixed periodic cell of 288 sites, in which the faults lie 17 Å apart and the guest 9.6 Å from its images. The learned potential PET-MAD, which knows no charge, relaxed 24 starts, with the guest or its neighbours pushed off each site. r²SCAN relaxed every atom, from each ideal site, shaken and without symmetry. The plane waves faded out smoothly about a cutoff of 510 eV, with Gaussian smearing of 0.01 eV, and energies are taken to zero width. The k-mesh was 2×2×1, shifted off Γ. The DFT code's search for lower electronic states ran on each final structure, and included magnetic ones. HSE06 and PBEsol repeated the main sites as single points on r²SCAN's structures, at 480 and 480 eV. The structures were scaled by 1.000 for PBEsol, which brings the pure host to that functional's own volume. There is no spin–orbit coupling, and no vibration or temperature. Neighbours are listed out to 2.37 Å, or to 1.22 times the nearest one's distance if that is more.", "known_errors": "No segregation energy has been checked against a measurement. Wider or longer cells moved ten guests' energies by 0.003 eV (3%) on average, and at most by 0.019. A search with about three times the starts, and harder shakes, changed one of 32 cases drawn at random by over 0.01 eV: an interstitial H, by 0.08. None of those guests had a lone pair.", "segregation_energy_on_the_site_nearest_the_fault's_middle_eV": {"r2SCAN": -0.037, "HSE06": -0.038, "PBEsol": -0.032}, "agreement": "The methods agree on the sign. They span 0.006, or 17% of their mean size.", "lowest_site_near_the_fault": {"height_ang": -1.85, "segregation_energy_eV": {"r2SCAN": -0.058, "HSE06": -0.054, "PBEsol": -0.052}}, "sites": [{"height_ang": -0.98, "segregation_energy_eV": {"r2SCAN": -0.037, "HSE06": -0.038, "PBEsol": -0.032}, "r2SCAN": {"without_the_guest": {"neighbours_ang": "2 N at 1.928, 1 N at 1.948, 1 N at 1.982", "bader_charge_e": 1.67}, "neighbours_ang": "2 N at 1.884, 1 N at 1.892, 1 N at 1.914", "move_off_the_site_ang": 0.02, "bader_charge_e": 2.5, "gap_on_a_mesh_that_misses_the_band_edges_eV": 3.37}}, {"height_ang": -1.85, "segregation_energy_eV": {"r2SCAN": -0.058, "HSE06": -0.054, "PBEsol": -0.052}, "r2SCAN": {"without_the_guest": {"neighbours_ang": "2 N at 1.925, 1 N at 1.945, 1 N at 1.955", "bader_charge_e": 1.68}, "neighbours_ang": "2 N at 1.877, 1 N at 1.895, 1 N at 1.903", "move_off_the_site_ang": 0.0, "bader_charge_e": 2.5, "gap_on_a_mesh_that_misses_the_band_edges_eV": 3.37}}, {"height_ang": -3.71, "segregation_energy_eV": {"r2SCAN": -0.001}, "r2SCAN": {"without_the_guest": {"neighbours_ang": "2 N at 1.944, 2 N at 1.952", "bader_charge_e": 1.67}, "neighbours_ang": "2 N at 1.894, 2 N at 1.901", "move_off_the_site_ang": 0.01, "bader_charge_e": 2.5, "gap_on_a_mesh_that_misses_the_band_edges_eV": 3.37}}, {"height_ang": -4.61, "segregation_energy_eV": {"r2SCAN": 0.0}, "r2SCAN": {"without_the_guest": {"neighbours_ang": "3 N at 1.945, 1 N at 1.955", "bader_charge_e": 1.67}, "neighbours_ang": "3 N at 1.895, 1 N at 1.905", "move_off_the_site_ang": 0.01, "bader_charge_e": 2.5, "gap_on_a_mesh_that_misses_the_band_edges_eV": 3.37}}, {"height_ang": -6.46, "segregation_energy_eV": {"r2SCAN": 0.0}, "r2SCAN": {"without_the_guest": {"neighbours_ang": "3 N at 1.946, 1 N at 1.953", "bader_charge_e": 1.67}, "neighbours_ang": "3 N at 1.896, 1 N at 1.904", "move_off_the_site_ang": 0.01, "bader_charge_e": 2.5, "gap_on_a_mesh_that_misses_the_band_edges_eV": 3.37}}, {"height_ang": -7.37, "role": "the reference", "stands_at_eV": 0.0, "r2SCAN": {"without_the_guest": {"neighbours_ang": "3 N at 1.945, 1 N at 1.954", "bader_charge_e": 1.67}, "neighbours_ang": "3 N at 1.896, 1 N at 1.904", "move_off_the_site_ang": 0.01, "bader_charge_e": 2.5, "gap_on_a_mesh_that_misses_the_band_edges_eV": 3.37}}], "relaxation_volume_at_the_reference_from_the_cell's_pressure_r2SCAN_ang3": -2.0, "clean_fault_r2SCAN": {"energy_mJ_per_m2": 323, "expansion_along_the_normal_ang": 0.044, "volume_for_each_site_ang3": 11.41}, "perfect_crystal_r2SCAN": {"space_group": "P6_3mc (186)", "unstrained_cell_to_which_the_indices_refer": {"a_ang": 3.184, "b_ang": 3.184, "c_ang": 5.184, "alpha": 90.0, "beta": 90.0, "gamma": 120.0}, "bulk_modulus_at_fixed_shape_and_sites_GPa": 197, "unstrained_gap_eV": 2.37}, "structures_r2SCAN": {"about": "The atoms are those nearest the guest, in Å from it, with z along the fault's normal.", "cell_ang": [[9.551, 0.0, 0.0], [0.0, 10.369, 0.0], [0.0, 0.0, 33.174]], "at_a_height_of_-0.98_ang": ["Al 0.000 0.000 0.000", "N -1.551 0.626 -0.867", "N 1.551 0.626 -0.867", "N 0.000 0.109 1.889", "N 0.000 -1.914 -0.018", "Ga 0.000 -1.880 1.934", "Ga -1.587 2.577 -0.873", "Ga 1.587 2.577 -0.873", "Ga -1.587 -0.006 -2.723", "Ga 1.587 -0.005 -2.723", "Ga -1.588 -2.586 -0.881", "Ga 1.588 -2.586 -0.881", "Ga 3.176 0.019 -0.010", "Ga -3.176 0.019 -0.010", "N 0.000 3.222 0.005", "Ga -1.585 0.716 2.809", "Ga 1.585 0.716 2.809"], "at_the_reference": ["Al 0.000 0.000 0.000", "N 0.000 0.618 -1.791", "N 1.553 0.617 0.894", "N -1.553 0.617 0.894", "N 0.000 -1.904 0.000", "Ga 1.588 2.577 0.914", "Ga -1.588 2.577 0.914", "Ga 0.000 2.578 -1.834", "Ga 1.585 -2.587 0.912", "Ga -1.585 -2.587 0.912", "Ga 0.000 -2.587 -1.830", "Ga 1.586 -0.004 -2.745", "Ga -1.586 -0.004 -2.745", "Ga 1.587 -0.002 2.748", "Ga -1.587 -0.002 2.748", "Ga 3.177 -0.003 0.001", "Ga -3.177 -0.003 0.001", "N 0.000 3.230 0.000"]}, "run_times": ["r²SCAN relaxation of the perfect crystal, in the DFT code (4 atoms): 12 s on 8 vCPUs (AMD EPYC).", "a search of a boundary's structures on the learned potential PET-MAD (48 atoms): 48 s on 16 vCPUs (AMD EPYC).", "r²SCAN relaxation of a fault, with single points of it and of the perfect crystal, in the DFT code (48 atoms): 442 s on 16 vCPUs (AMD EPYC).", "a search of a guest's sites and forms on the learned potential PET-MAD (288 atoms): 97 s on 16 vCPUs (Intel Xeon).", "r²SCAN runs of the wide cell without a guest, in the DFT code, 2 runs (288 atoms): 20 to 311 s each on 16 vCPUs (AMD EPYC).", "r²SCAN relaxation and single point of a guest at one site, in the DFT code, 6 runs (288 atoms): 625 to 760 s each on 16 vCPUs (AMD EPYC, Intel Xeon).", "HSE06 single points on r²SCAN's structures, in the DFT code (288 atoms): 3,131 s on 32 vCPUs (Intel Xeon).", "PBEsol search for the perfect crystal's volume, in the DFT code (4 atoms): 4 s on 8 vCPUs (AMD EPYC).", "PBEsol single points on r²SCAN's structures, in the DFT code, 3 runs (288 atoms): 340 to 410 s each on 16 vCPUs (Intel Xeon 6975P-C)."]}